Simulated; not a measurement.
{"material": "Fm-3m InTe(100) on P4/nmm LaOF(001)", "family": "metals on semiconductors and insulators", "design": {"substrate": "LaOF", "film": "InTe", "fit": 1}, "method": "One abrupt interface between two stoichiometric slabs in vacuum, at 0 K, with the film strained to the substrate. Indices are on the axes of each space group's standard setting. Each crystal was relaxed beforehand in r²SCAN+rVV10 in VASP. The learned potential PET-MAD ranked its faces and endings, and with D3 chose the arrangement, and but for magnetic metals and some other magnets set the film's thinning and inner displacements and each slab's far face, which DFT holds as they are. r²SCAN+rVV10 in our DFT code (PAW, 480 eV, dipole correction) relaxed up to 6 Å on each side of the interface, and the same atoms of each slab alone, for up to three pairs of endings. The values are those of the pair with the highest work of separation less the cost of its two cuts, which is the potential's less what the bare slabs gain in DFT. Band edges are those of the unstrained bulk crystals in HSE06, plus any spin–orbit shift from r²SCAN in VASP, lined up by the atoms' potentials in each slab's middle, and followed to the interface along any field there.", "check_against_measurements": {"summary": "The barriers were compared with published measurements on 249 pairs, whatever face was measured and with a pair's two barriers related by its measured gap, and were 0.45 eV off for electrons and 0.53 for holes (root mean square), with the largest misses on wide gaps. Their differences between two substrates under one metal beat predicting none, though for electrons only narrowly without the gaps of over 5 eV, but those between two metals on one substrate didn't: they were 0.44 eV off against 0.38, though 70% of those measured at 0.2 eV or more had the right sign. The works were compared with those of 62 pairs, mostly from liquid drops on ceramics or glass and then raised by 28% (the median by which the solid metals' calculated surface energies exceed their liquids' measured surface tensions), and were 0.76 J/m² too high on average, most of all on nitrides, SiC and diamond, and their differences were worse than predicting none (1.04 against 0.54 J/m²). The dipole is unchecked. Where two metals' barriers were calculated to differ by 0.65 eV or more, the measured difference was typically a third of that, so a ranking of metals is the calculation's, and may not hold in real contacts. The 25 electron barriers that were calculated at 0.6 eV or less, with 1.5 eV or more for holes, were 0.5 eV too low on average. About a fifth of the library was added after this comparison: most of its magnets, ordered alloys and semimetals, every crystal of over 24 atoms, and those with Pr, Nd or a noble gas. Eleven electron barriers with those metals, seven of them Cr's, were then 0.77 eV off, or 0.43 without Cr on BN, which was 2.2 eV too low. Three more were stopped unfinished.", "properties": {"electron barrier": {"bar": "missed, with an error in a change of substrate of 0.63 eV, against a bar of 0.40 and 1.31 for predicting no change", "least_change_taken_as_resolved": "0.65 eV"}, "hole barrier": {"bar": "missed, with an error in a change of substrate of 0.80 eV, against a bar of 0.40 and 1.71 for predicting no change", "least_change_taken_as_resolved": "0.8 eV"}}, "failed": {"a barrier's change between two metals on one substrate": "an error of 0.44 eV, against a bar of 0.40 and 0.38 for predicting no change", "work of separation": "an error in a change of 1.04 J/m², against a bar of 0.45 and 0.54 for predicting no change"}}, "known_limit": "Against measurements of liquid metals on crystals with a gap, this method's works of separation did worse than predicting no change. They are those of ideal, clean faces, and can be many times the measured ones, above all on diamond, SiC and nitrides.", "warnings": ["Nothing tests how far the two crystals would react in time, or whether this interface could be grown. Other faces, endings or oxygen contents can give very different values."], "caution": "Some of these results are doubtful; see the notes after them.", "substrate": {"formula": "LaOF", "space_group": "P4/nmm", "lattice_lengths_A": [4.059, 4.059, 5.797], "face": "(001)", "cells_in_the_ending": 1, "outer_planes_before_relaxing": "F, La at 1.6 Å, O₂ at 2.9 Å (the cut goes through a plane of F₂, and leaves it partly filled, with F)", "on_the_relaxed_bare_face": "each element's outermost atom lies at a depth of 0.0 Å for F, 1.3 Å for La and 2.5 Å for O", "hse06_gap_eV": 6.39, "r2scan_rvv10_gap_without_spin_orbit_coupling_eV": 5.02, "spin_orbit_coupling_included": true, "bare_ionisation_energy_eV": 7.66, "bare_electron_affinity_eV": 1.26}, "film": {"formula": "InTe", "space_group": "Fm-3m", "lattice_lengths_A": [6.197, 6.197, 6.197], "face": "(100)", "cells_in_the_ending": 1, "outer_planes_before_relaxing": "InTe, InTe at 3.1 Å", "on_the_relaxed_bare_face": "each element's outermost atom lies at a depth of 0.0 Å for Te and 1.4 Å for In", "note": "The lattice lengths are the unstrained crystal's, and the bare levels the strained film's.", "bare_work_function_eV": 4.73}, "fit": "4 cells of InTe(100) on 5 of LaOF(001), with [01-1] along [120], in 82.4 Å² and 152 atoms; the film is strained by +3.5% and +3.5% in the plane and −1.9% along its normal", "values": {"electron_barrier_eV": 3.48, "hole_barrier_eV": 2.91, "work_of_separation_J_per_m2": 0.58, "shortest_distance_across_A": 2.32, "interface_dipole_eV": -0.02}, "standard_errors": {}, "definitions": {"electron_barrier_eV": "The substrate's conduction edge less the Fermi level.", "hole_barrier_eV": "The Fermi level less the substrate's valence edge.", "work_of_separation_J_per_m2": "The energy to part the interface into two relaxed slabs, with the film still strained.", "shortest_distance_across_A": "The shortest distance between an atom of the substrate and one of the film.", "interface_dipole_eV": "How far joining raises the film's levels against the substrate's, from where a common vacuum level puts them."}, "search": ["the learned potential PET-MAD, with D3's dispersion, relaxed 32 placings, and has a work of separation of 0.61 J/m² for this one", "LaOF ends, before relaxing and in one cell of its face, in F, La at 1.6 Å, O₂ at 2.9 Å (the cut goes through a plane of F₂, and leaves it partly filled, with F)", "InTe ends, before relaxing and in one cell of its face, in InTe, InTe at 3.1 Å"], "other_endings": [], "bonding": "shortest distance across 2.32 Å (In–F, the film's atom first); contacts within 1.17 times their covalent radii and 0.7 Å of both atoms' shortest: In–F 1.2 per nm² at 2.32 Å, Te–La 7.3 per nm² at 3.41–3.96 Å", "structure": {"cell_A": [[4.059, 8.117, 0.0], [-8.117, 4.059, 0.0], [0.0, 0.0, 48.0]], "symbols": "F La O O La F F La O O La F F La O O La F F La O O La F F La O O La F F La O O La F F La O O La F F La O O La F F La O O La F F La O O La F F La O O La F F La O O La F F La O O La F F La O O La F F La O O La F F La O O La F F La O O La F F La O O La F F La O O La F F La O O La F In Te In Te In Te In Te In Te In Te In Te In Te In Te In Te In Te In Te In Te In Te In Te In Te", "substrate_atoms": 120, "positions_from_the_learned_potential_A": [[-4.03, 4.06, 6.94], [-4.06, 6.08, 8.3], [-4.06, 4.06, 9.69], [-2.03, 6.09, 9.45], [-2.03, 4.06, 10.83], [-4.06, 4.06, 12.49], [-2.03, 6.09, 12.49], [-4.06, 6.09, 14.14], [-4.06, 4.06, 15.39], [-2.03, 6.09, 15.39], [-2.03, 4.06, 16.65], [-4.06, 4.06, 18.29], [-2.03, 6.09, 18.29], [-4.06, 6.09, 19.94], [-4.06, 4.06, 21.19], [-2.03, 6.09, 21.19], [-2.03, 4.06, 22.44], [-4.06, 4.06, 24.09], [-2.03, 6.09, 24.09], [-4.07, 6.06, 25.81], [-4.08, 4.0, 27.0], [-2.05, 6.08, 27.06], [-2.06, 3.97, 28.3], [-4.1, 5.11, 29.59], [-4.03, 8.12, 6.94], [-4.06, 10.14, 8.3], [-4.06, 8.12, 9.69], [-2.03, 10.15, 9.45], [-2.03, 8.12, 10.83], [-4.06, 8.12, 12.49], [-2.03, 10.15, 12.49], [-4.06, 10.15, 14.14], [-4.06, 8.12, 15.39], [-2.03, 10.15, 15.39], [-2.03, 8.12, 16.65], [-4.06, 8.12, 18.29], [-2.03, 10.15, 18.29], [-4.06, 10.15, 19.94], [-4.06, 8.12, 21.19], [-2.03, 10.15, 21.19], [-2.03, 8.12, 22.44], [-4.06, 8.12, 24.09], [-2.03, 10.15, 24.09], [-4.07, 10.15, 25.73], [-4.07, 8.12, 27.04], [-2.06, 10.15, 26.97], [-2.03, 8.17, 28.2], [-1.37, 10.11, 29.72], [-8.09, 4.06, 6.94], [-0.0, 2.02, 8.3], [-0.0, 0.0, 9.69], [-6.09, 6.09, 9.45], [-6.09, 4.06, 10.83], [0.0, 0.0, 12.49], [-6.09, 6.09, 12.49], [-0.0, 2.03, 14.14], [0.0, 0.0, 15.39], [-6.09, 6.09, 15.39], [-6.09, 4.06, 16.65], [0.0, 0.0, 18.29], [-6.09, 6.09, 18.29], [-0.0, 2.03, 19.94], [0.0, 0.0, 21.19], [-6.09, 6.09, 21.19], [-6.09, 4.06, 22.44], [0.0, 0.0, 24.09], [-6.09, 6.09, 24.09], [0.03, 2.04, 25.72], [-8.08, 4.07, 26.95], [-6.09, 6.09, 27.1], [-6.09, 3.98, 28.31], [0.05, 3.23, 29.64], [0.03, 4.06, 6.94], [-0.0, 6.08, 8.3], [-0.0, 4.06, 9.69], [2.03, 6.09, 9.45], [2.02, 4.06, 10.83], [-0.0, 4.06, 12.49], [2.03, 6.09, 12.49], [-0.0, 6.09, 14.14], [-0.0, 4.06, 15.39], [2.03, 6.09, 15.39], [2.03, 4.06, 16.65], [-0.0, 4.06, 18.29], [2.03, 6.09, 18.29], [-0.0, 6.09, 19.94], [-0.0, 4.06, 21.19], [2.03, 6.09, 21.19], [2.03, 4.06, 22.44], [-0.0, 4.06, 24.09], [2.03, 6.09, 24.09], [-0.03, 6.09, 25.76], [-0.01, 4.08, 26.97], [2.02, 6.08, 27.0], [1.95, 4.08, 28.21], [-4.21, 11.55, 29.7], [0.03, 8.12, 6.94], [-0.0, 10.14, 8.3], [-0.0, 8.12, 9.69], [-2.03, 2.03, 9.45], [2.02, 8.12, 10.83], [-0.0, 8.12, 12.49], [-2.03, 2.03, 12.49], [0.0, 10.15, 14.14], [-0.0, 8.12, 15.39], [-2.03, 2.03, 15.39], [2.03, 8.12, 16.65], [-0.0, 8.12, 18.29], [-2.03, 2.03, 18.29], [0.0, 10.15, 19.94], [-0.0, 8.12, 21.19], [-2.03, 2.03, 21.19], [2.03, 8.12, 22.44], [-0.0, 8.12, 24.09], [-2.03, 2.03, 24.09], [-4.06, 2.04, 25.71], [-0.01, 8.14, 27.01], [-1.99, 2.06, 26.88], [2.09, 8.19, 28.19], [-2.59, 1.9, 29.51], [-6.64, 5.79, 40.87], [2.49, 8.84, 41.06], [2.5, 8.84, 38.01], [-6.64, 5.8, 37.87], [-6.66, 5.64, 34.91], [-1.53, 0.82, 35.06], [3.04, 7.16, 31.93], [-6.82, 5.36, 32.0], [-4.62, 9.85, 40.87], [0.46, 4.78, 41.06], [0.47, 4.78, 38.01], [-4.61, 9.85, 37.87], [-4.57, 9.67, 34.72], [0.43, 4.56, 34.73], [0.12, 3.94, 31.84], [-4.01, 8.44, 30.93], [-2.59, 3.76, 40.87], [-1.57, 10.87, 41.06], [-1.56, 10.87, 38.01], [-2.58, 3.77, 37.87], [-2.62, 3.65, 34.95], [-5.59, 2.82, 35.04], [-1.03, 9.21, 31.85], [-2.68, 3.37, 32.09], [-0.56, 7.82, 40.87], [-3.6, 6.81, 41.06], [-3.59, 6.81, 38.01], [-0.56, 7.83, 37.87], [-0.53, 7.69, 34.69], [-3.67, 6.57, 34.82], [-4.02, 5.82, 31.77], [0.14, 6.44, 30.48]], "relaxed_positions_A": [[-4.03, 4.06, 6.94], [-4.06, 6.08, 8.3], [-4.06, 4.06, 9.69], [-2.03, 6.09, 9.45], [-2.03, 4.06, 10.83], [-4.06, 4.06, 12.49], [-2.03, 6.09, 12.49], [-4.06, 6.09, 14.14], [-4.06, 4.06, 15.39], [-2.03, 6.09, 15.39], [-2.03, 4.06, 16.65], [-4.06, 4.06, 18.29], [-2.03, 6.09, 18.29], [-4.06, 6.09, 19.94], [-4.06, 4.06, 21.19], [-2.03, 6.09, 21.19], [-2.03, 4.06, 22.44], [-4.06, 4.06, 24.09], [-2.03, 6.09, 24.09], [-4.06, 6.06, 25.81], [-4.08, 4.0, 26.99], [-2.05, 6.07, 27.05], [-2.06, 3.95, 28.29], [-4.09, 5.07, 29.6], [-4.03, 8.12, 6.94], [-4.06, 10.14, 8.3], [-4.06, 8.12, 9.69], [-2.03, 10.15, 9.45], [-2.03, 8.12, 10.83], [-4.06, 8.12, 12.49], [-2.03, 10.15, 12.49], [-4.06, 10.15, 14.14], [-4.06, 8.12, 15.39], [-2.03, 10.15, 15.39], [-2.03, 8.12, 16.65], [-4.06, 8.12, 18.29], [-2.03, 10.15, 18.29], [-4.06, 10.15, 19.94], [-4.06, 8.12, 21.19], [-2.03, 10.15, 21.19], [-2.03, 8.12, 22.44], [-4.06, 8.12, 24.09], [-2.03, 10.15, 24.09], [-4.07, 10.15, 25.72], [-4.07, 8.12, 27.03], [-2.06, 10.15, 26.96], [-2.02, 8.16, 28.19], [-1.37, 10.11, 29.71], [-8.09, 4.06, 6.94], [-0.0, 2.02, 8.3], [-0.0, 0.0, 9.69], [-6.09, 6.09, 9.45], [-6.09, 4.06, 10.83], [0.0, 0.0, 12.49], [-6.09, 6.09, 12.49], [0.0, 2.03, 14.14], [0.0, 0.0, 15.39], [-6.09, 6.09, 15.39], [-6.09, 4.06, 16.65], [0.0, 0.0, 18.29], [-6.09, 6.09, 18.29], [0.0, 2.03, 19.94], [0.0, 0.0, 21.19], [-6.09, 6.09, 21.19], [-6.09, 4.06, 22.44], [0.0, 0.0, 24.09], [-6.09, 6.09, 24.09], [0.03, 2.04, 25.71], [-8.08, 4.07, 26.94], [-6.09, 6.09, 27.1], [-6.09, 3.97, 28.31], [0.06, 3.24, 29.65], [0.03, 4.06, 6.94], [-0.0, 6.08, 8.3], [-0.0, 4.06, 9.69], [2.03, 6.09, 9.45], [2.02, 4.06, 10.83], [0.0, 4.06, 12.49], [2.03, 6.09, 12.49], [0.0, 6.09, 14.14], [0.0, 4.06, 15.39], [2.03, 6.09, 15.39], [2.03, 4.06, 16.65], [0.0, 4.06, 18.29], [2.03, 6.09, 18.29], [0.0, 6.09, 19.94], [0.0, 4.06, 21.19], [2.03, 6.09, 21.19], [2.03, 4.06, 22.44], [0.0, 4.06, 24.09], [2.03, 6.09, 24.09], [-0.03, 6.09, 25.75], [-0.01, 4.07, 26.96], [2.02, 6.07, 27.0], [1.95, 4.07, 28.21], [-4.2, 11.57, 29.69], [0.03, 8.12, 6.94], [-0.0, 10.14, 8.3], [-0.0, 8.12, 9.69], [-2.03, 2.03, 9.45], [2.02, 8.12, 10.83], [0.0, 8.12, 12.49], [-2.03, 2.03, 12.49], [0.0, 10.15, 14.14], [0.0, 8.12, 15.39], [-2.03, 2.03, 15.39], [2.03, 8.12, 16.65], [0.0, 8.12, 18.29], [-2.03, 2.03, 18.29], [0.0, 10.15, 19.94], [0.0, 8.12, 21.19], [-2.03, 2.03, 21.19], [2.03, 8.12, 22.44], [0.0, 8.12, 24.09], [-2.03, 2.03, 24.09], [-4.06, 2.04, 25.7], [-0.01, 8.14, 26.99], [-1.99, 2.05, 26.88], [2.09, 8.19, 28.18], [-2.56, 1.9, 29.54], [-6.63, 5.8, 40.96], [2.5, 8.85, 41.14], [2.51, 8.85, 38.1], [-6.63, 5.81, 37.95], [-6.66, 5.66, 34.94], [-1.54, 0.85, 35.13], [2.99, 7.16, 31.91], [-6.84, 5.34, 32.03], [-4.61, 9.86, 40.96], [0.47, 4.79, 41.14], [0.48, 4.79, 38.1], [-4.6, 9.87, 37.95], [-4.52, 9.69, 34.67], [0.46, 4.55, 34.76], [0.1, 3.93, 31.86], [-4.02, 8.43, 30.94], [-2.58, 3.77, 40.96], [-1.56, 10.88, 41.14], [-1.55, 10.88, 38.1], [-2.57, 3.78, 37.95], [-2.58, 3.68, 34.98], [-5.58, 2.85, 35.12], [-1.03, 9.22, 31.83], [-2.7, 3.35, 32.13], [-0.55, 7.83, 40.96], [-3.59, 6.82, 41.14], [-3.58, 6.82, 38.1], [-0.54, 7.84, 37.95], [-0.51, 7.72, 34.63], [-3.68, 6.54, 34.82], [-4.04, 5.82, 31.83], [0.12, 6.45, 30.47]], "largest_force_eV_per_A": 0.01}, "notes_on_the_results": {"warnings": ["LaOF's bare levels, and so the dipole, are those of its partly filled plane, and may be far from a real surface's. So may the line-up, where the crystals hardly bond.", "The joined cell has rearranged, moving an atom of F in LaOF by 2.4 Å and an atom of Te in InTe by 2.1 Å, and another search could end elsewhere.", "Alone, the slab of InTe has rearranged, moving an atom of In by 2.6 Å. Its bare levels are that slab's, and the work is measured against it."]}, "run_times": ["structure search with the learned potential PET-MAD and D3 (152 atoms): 345 s on 16 vCPUs (AMD EPYC).", "r²SCAN+rVV10 potentials and edges of a bulk crystal in our DFT code (6 atoms): 4 s on 16 vCPUs (AMD EPYC).", "HSE06 band edges of a bulk crystal in our DFT code (6 atoms): 8 s on 16 vCPUs (AMD EPYC).", "r²SCAN+rVV10 relaxation of a slab in our DFT code, 3 runs (32 to 152 atoms): 44 to 607 s each on 16 vCPUs (AMD EPYC, Intel Xeon).", "r²SCAN+rVV10 single point of a slab in our DFT code, 3 runs (32 to 152 atoms): 83 to 500 s each on 16 vCPUs (Intel Xeon)."]}